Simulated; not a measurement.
{"formula": "RbCmSiS4", "space_group": "Pnma", "property": "Bader charges", "method": {"name": "r²SCAN+rVV10, with Bader's analysis of the density", "program": "our DFT code", "known_error": "In our tests on over 100 crystals, our DFT code's and VASP's mean charges of an element differed by 0.01 e in the median, and by about 0.3 e at most, in perchlorates, where our DFT code's match a calculation with all the electrons."}, "notes": ["A Bader charge is not an oxidation state: in a salt it's usually smaller, and in an alloy it also counts how the atoms share the space.", "Our own script averages the atoms' charges, and gives any maximum of the density on a bond between two like atoms of a non-metal or metalloid to those atoms.", "The values leave out spin–orbit coupling.", "The remaining notes are on the crystal's structure and ground state.", "Nearly all the compounds of Cm from which the hull is built are copies of like elements' compounds, so a missing competing phase is likelier than usual.", "The gap in r²SCAN+rVV10 is typically 20 to 30% too narrow, by our tests.", "With spin–orbit coupling a gap in r²SCAN+rVV10 is usually too narrow, so it needn't be nearer the real one than the gap without.", "r²SCAN+rVV10 can choose the wrong magnetic order, or give one to a crystal that really has none."], "structure": {"cell": {"a": 16.941, "b": 6.589, "c": 6.397}, "sites": [["Rb", "4c", 0.2175, 0.25, 0.0234], ["Cm", "4c", 0.4757, 0.25, 0.2079], ["Si", "4c", 0.4118, 0.25, 0.7106], ["S", "4c", 0.0323, 0.25, 0.8791], ["S", "4c", 0.3365, 0.25, 0.4506], ["S", "8d", 0.1068, 0.4982, 0.4124]], "relaxed_in": "r²SCAN+rVV10", "starting_structure": "a guess, made by putting other elements into another crystal's structure, with its cell estimated from like compounds, by learned potentials and a fit to DFT's volumes"}, "values": {"mean_charges_e": {"Rb": 0.85, "Cm": 1.89, "Si": 2.71, "S": -1.36}, "mean_basin_volumes_Å3": {"Rb": 28.1, "Cm": 19.5, "Si": 5.3, "S": 31.2}}, "ground_state": {"method": "r²SCAN+rVV10", "program": "our DFT code", "energy_above_hull_meV_per_atom": 0, "magnetic_order": "antiferromagnetic"}, "run_times": {"this_property": ["Our DFT code, r²SCAN+rVV10 single point with Bader charges (28 atoms, 60 k-points, spin-polarised): 89 s on 16 vCPUs (Intel Xeon)."]}}